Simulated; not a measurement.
{"material": "R-3m CsICl₂(10-11) on P4₂/mnm SnO₂(100)", "family": "junctions of semiconductors and insulators", "design": {"substrate": "SnO2", "film": "CsICl2", "fit": 1}, "method": "One abrupt interface between two stoichiometric slabs in vacuum, at 0 K, with the film strained to the substrate. Indices are on the axes of each space group's standard setting. Each crystal was relaxed beforehand in r²SCAN+rVV10 in VASP. The learned potential PET-MAD ranked its faces and endings, and with D3 chose the arrangement, and but for magnetic metals and some other magnets set the film's thinning and inner displacements and each slab's far face, which DFT holds as they are. r²SCAN+rVV10 in our DFT code (PAW, 480 eV, dipole correction) relaxed up to 6 Å on each side of the interface, and the same atoms of each slab alone, for up to three pairs of endings. The values are those of the pair with the highest work of separation less the cost of its two cuts, which is the potential's less what the bare slabs gain in DFT. Band edges are those of the unstrained bulk crystals in HSE06, plus any spin–orbit shift from r²SCAN in VASP, lined up by the atoms' potentials in each slab's middle, and followed to the interface along any field there.", "check_against_measurements": {"summary": "The valence offsets were compared with published measurements on 103 pairs, whatever face was measured, and the conduction offsets on 40, many of them derived from measured gaps. They were 0.91 and 0.93 eV off (root mean square). Half of the valence offsets were within 0.38 eV, but 19 missed by over 1 eV, and the worst by 3.9 eV. Sorted afterwards, those with a face that is said to be made neutral by a partly filled plane, or with a warning of a field, did no better than predicting no change, and those with a gap of over 6 eV were about 1.2 eV off. The work and the dipole are unchecked. About a fifth of the library was added after this comparison: most of its magnets, ordered alloys and semimetals, every crystal of over 24 atoms, and those with Pr, Nd or a noble gas.", "properties": {"valence offset": {"bar": "missed, with a mean error in a change of 0.92 eV, against a bar of 0.35 and 1.76 for predicting no change", "least_change_taken_as_resolved": "0.95 eV"}, "conduction offset": {"bar": "missed, with a mean error in a change of 0.70 eV, against a bar of 0.35 and 1.42 for predicting no change", "least_change_taken_as_resolved": "0.95 eV"}}}, "warnings": ["Nothing tests how far the two crystals would react in time, or whether this interface could be grown. Other faces, endings or oxygen contents can give very different values."], "caution": "Some of these results are doubtful; see the notes after them.", "substrate": {"formula": "SnO2", "space_group": "P4_2/mnm", "lattice_lengths_A": [4.752, 4.752, 3.205], "face": "(100)", "cells_in_the_ending": 1, "outer_planes_before_relaxing": "O, Sn at 0.9 Å, O at 1.8 Å, O at 2.4 Å", "on_the_relaxed_bare_face": "each element's outermost atom lies at a depth of 0.0 Å for O and 1.0 Å for Sn", "hse06_gap_eV": 2.85, "r2scan_rvv10_gap_without_spin_orbit_coupling_eV": 1.75, "spin_orbit_coupling_included": true, "bare_ionisation_energy_eV": 9.28, "bare_electron_affinity_eV": 6.43}, "film": {"formula": "CsICl2", "space_group": "R-3m", "lattice_lengths_A": [6.236, 6.236, 12.248], "face": "(10-11)", "cells_in_the_ending": 2, "outer_planes_before_relaxing": "I, Cl₂ at 1.0 Å, Cs₂ at 2.5 Å", "on_the_relaxed_bare_face": "each element's outermost atom lies at a depth of 0.0 Å for I, 0.1 Å for Cl and 2.2 Å for Cs", "note": "The lattice lengths are the unstrained crystal's, and the bare levels the strained film's.", "hse06_gap_eV": 3.21, "r2scan_rvv10_gap_without_spin_orbit_coupling_eV": 2.47, "spin_orbit_coupling_included": true, "bare_ionisation_energy_eV": 7.82, "bare_electron_affinity_eV": 4.61}, "fit": "4 cells of CsICl₂(10-11) on 7 of SnO₂(100), with [2-31-1] along [02-1], in 106.6 Å² and 232 atoms; the film is strained by −0.4% and −3.9% in the plane and +1.5% along its normal", "values": {"valence_offset_eV": 1.92, "conduction_offset_eV": 2.27, "work_of_separation_J_per_m2": 0.41, "shortest_distance_across_A": 2.15, "interface_dipole_eV": 0.45, "alignment": "staggered (type II), with the lower conduction edge in SnO₂ and the higher valence edge in CsICl₂"}, "standard_errors": {}, "definitions": {"valence_offset_eV": "The film's valence edge less the substrate's.", "conduction_offset_eV": "The film's conduction edge less the substrate's.", "work_of_separation_J_per_m2": "The energy to part the interface into two relaxed slabs, with the film still strained.", "shortest_distance_across_A": "The shortest distance between an atom of the substrate and one of the film.", "interface_dipole_eV": "How far joining raises the film's levels against the substrate's, from where a common vacuum level puts them."}, "search": ["the learned potential PET-MAD, with D3's dispersion, relaxed 32 placings of 2 pairs of endings, and has a work of separation of 0.35 J/m² for this one", "SnO₂ ends, before relaxing and in one cell of its face, in O, Sn at 0.9 Å, O at 1.8 Å, O at 2.4 Å", "CsICl₂(10-11) is made neutral by a partly filled outer plane, and ends, before relaxing and in 2 cells of its face, in I, Cl₂ at 1.0 Å, Cs₂ at 2.5 Å"], "other_endings": ["in the same DFT with CsICl₂ ending in Cl, I at 1.0 Å, Cl at 2.1 Å, which ranks 0.11 J/m² behind: valence offset +1.73 eV, conduction offset +2.09 eV, dipole +0.16 eV and work of separation 0.31 J/m², with a bare ionisation energy of 7.71 eV for CsICl₂ and Cl–Sn nearest across (its joined cell's furthest atom, of Cl, moved 2.79 Å; less sure, for a rearranged joined cell and a rearranged bare slab)"], "bonding": "shortest distance across 2.15 Å (I–O, the film's atom first); contacts within 1.17 times their covalent radii and 0.7 Å of both atoms' shortest: I–O 0.9 per nm² at 2.15 Å, Cl–Sn 1.9 per nm² at 2.46–2.60 Å, Cs–O 2.8 per nm² at 2.95–3.28 Å", "structure": {"cell_A": [[3.205, 9.504, 0.0], [-9.614, 4.752, 0.0], [0.0, 0.0, 56.0]], "symbols": "O Sn O O Sn O O Sn O O Sn O O Sn O O Sn O O Sn O O Sn O O Sn O O Sn O O Sn O O Sn O O Sn O O Sn O O Sn O O Sn O O Sn O O Sn O O Sn O O Sn O O Sn O O Sn O O Sn O O Sn O O Sn O O Sn O O Sn O O Sn O O Sn O O Sn O O Sn O O Sn O O Sn O O Sn O O Sn O O Sn O O Sn O O Sn O O Sn O O Sn O O Sn O O Sn O O Sn O O Sn O O Sn O O Sn O O Sn O O Sn O O Sn O O Sn O O Sn O O Sn O O Sn O O Sn O O Sn O O Sn O I Cl Cl Cs Cs Cl Cl I I Cl Cl Cs Cs Cl Cl I I Cl Cl Cs Cs Cl Cl I I Cl Cl Cs Cs Cl Cl I I Cl Cl Cs Cs Cl Cl I I Cl Cl Cs Cs Cl Cl I I Cl Cl Cs Cs Cl Cl I I Cl Cl Cs Cs Cl Cl I", "substrate_atoms": 168, "positions_from_the_learned_potential_A": [[-6.41, 6.48, 7.57], [-4.81, 7.07, 8.6], [-6.41, 8.18, 9.46], [-4.81, 5.72, 10.12], [-6.41, 4.76, 11.0], [-4.81, 8.57, 11.91], [-6.41, 6.2, 12.46], [-4.81, 7.13, 13.38], [-6.41, 8.05, 14.3], [-4.81, 5.68, 14.83], [-6.41, 4.75, 15.75], [-4.81, 8.58, 16.67], [-6.41, 6.2, 17.2], [-4.81, 7.13, 18.13], [-6.41, 8.05, 19.05], [-4.81, 5.68, 19.58], [-6.41, 4.75, 20.5], [-4.81, 8.58, 21.4], [-6.43, 6.2, 21.96], [-4.81, 7.12, 22.81], [-6.4, 8.07, 23.75], [-4.79, 5.74, 24.32], [-6.37, 4.69, 25.24], [-4.86, 8.78, 26.3], [-6.41, 11.23, 7.57], [-4.81, 11.83, 8.6], [-6.41, 12.93, 9.46], [-4.81, 10.48, 10.12], [-6.41, 9.51, 11.0], [-4.81, 13.33, 11.91], [-6.41, 10.95, 12.46], [-4.81, 11.88, 13.38], [-6.41, 12.8, 14.3], [-4.81, 10.43, 14.83], [-6.41, 9.5, 15.75], [-4.81, 13.33, 16.67], [-6.41, 10.96, 17.2], [-4.81, 11.88, 18.13], [-6.41, 12.8, 19.05], [-4.81, 10.43, 19.58], [-6.41, 9.5, 20.5], [-4.81, 13.34, 21.43], [-6.41, 10.95, 21.99], [-4.81, 11.9, 22.89], [-6.39, 12.88, 23.8], [-4.82, 10.53, 24.42], [-6.42, 9.44, 25.22], [-7.92, 3.92, 26.24], [-3.21, 6.48, 7.57], [-1.6, 7.07, 8.6], [-3.2, 8.18, 9.46], [-1.6, 5.72, 10.12], [-3.21, 4.76, 11.0], [-1.6, 8.57, 11.91], [-3.2, 6.2, 12.46], [-1.6, 7.13, 13.38], [-3.2, 8.05, 14.3], [-1.6, 5.68, 14.83], [-3.2, 4.75, 15.75], [-1.6, 8.58, 16.67], [-3.2, 6.2, 17.2], [-1.6, 7.13, 18.13], [-3.2, 8.05, 19.05], [-1.6, 5.68, 19.58], [-3.2, 4.75, 20.5], [-1.61, 8.59, 21.42], [-3.19, 6.2, 21.94], [-1.59, 7.13, 22.85], [-3.23, 8.07, 23.71], [-1.58, 5.74, 24.32], [-3.19, 4.76, 25.24], [-1.64, 8.56, 26.1], [-3.21, 11.23, 7.57], [-1.6, 11.83, 8.6], [-6.41, 3.43, 9.46], [-1.6, 10.48, 10.12], [-3.21, 9.51, 11.0], [-4.81, 3.82, 11.91], [-3.2, 10.95, 12.46], [-4.81, 2.38, 13.38], [-6.41, 3.3, 14.3], [-1.6, 10.43, 14.83], [-3.2, 9.5, 15.75], [-4.81, 3.83, 16.67], [-3.2, 10.96, 17.2], [-4.81, 2.38, 18.13], [-6.41, 3.3, 19.05], [-1.6, 10.43, 19.58], [-3.2, 9.5, 20.5], [-4.8, 3.83, 21.43], [-3.22, 10.95, 21.97], [-1.61, 11.87, 22.86], [-6.38, 3.33, 23.76], [-1.67, 10.55, 24.43], [-3.24, 9.38, 25.25], [-4.78, 4.39, 26.45], [-0.0, 1.73, 7.57], [-8.01, 7.07, 8.6], [0.0, 3.43, 9.46], [-8.01, 5.72, 10.12], [-0.0, 0.01, 11.0], [-8.01, 8.57, 11.91], [0.0, 1.45, 12.46], [-8.01, 7.13, 13.38], [-0.0, 3.3, 14.3], [-8.01, 5.68, 14.83], [0.0, 0.0, 15.75], [-8.01, 8.58, 16.67], [0.0, 1.45, 17.2], [-8.01, 7.13, 18.13], [-0.0, 3.3, 19.05], [-8.01, 5.68, 19.58], [0.0, 0.0, 20.5], [-8.02, 8.58, 21.43], [-0.01, 1.44, 22.01], [-8.02, 7.13, 22.88], [-0.01, 3.3, 23.86], [-7.95, 5.8, 24.44], [-9.55, 4.77, 25.35], [-7.97, 8.84, 26.33], [-0.0, 6.48, 7.57], [1.6, 7.07, 8.6], [0.0, 8.18, 9.46], [1.6, 5.72, 10.12], [-0.0, 4.76, 11.0], [1.6, 8.57, 11.91], [0.0, 6.2, 12.46], [1.6, 7.13, 13.38], [0.0, 8.05, 14.3], [1.6, 5.68, 14.83], [0.0, 4.75, 15.75], [1.6, 8.58, 16.67], [0.0, 6.2, 17.2], [1.6, 7.13, 18.13], [0.0, 8.05, 19.05], [1.6, 5.68, 19.58], [0.0, 4.75, 20.5], [1.61, 8.59, 21.42], [0.02, 6.21, 21.96], [1.61, 7.17, 22.89], [-0.01, 8.13, 23.72], [1.6, 5.78, 24.41], [0.0, 4.73, 25.32], [1.57, 8.54, 26.09], [-3.21, 1.73, 7.57], [-1.6, 2.32, 8.6], [-3.2, 3.43, 9.46], [-1.6, 0.97, 10.12], [-0.0, 9.51, 11.0], [-1.6, 3.82, 11.91], [0.0, 10.95, 12.46], [-1.6, 2.38, 13.38], [-3.2, 3.3, 14.3], [-1.6, 0.92, 14.83], [0.0, 9.5, 15.75], [-1.6, 3.83, 16.67], [-0.0, 10.96, 17.2], [-1.6, 2.38, 18.13], [-3.2, 3.3, 19.05], [-1.6, 0.92, 19.58], [0.0, 9.5, 20.5], [-1.6, 3.83, 21.45], [0.01, 10.94, 22.0], [-1.6, 2.37, 22.92], [-3.21, 3.28, 23.85], [-1.61, 0.99, 24.46], [-0.07, 9.49, 25.24], [-1.63, 4.33, 26.44], [-2.62, 8.2, 47.9], [-0.29, 9.12, 47.09], [-4.84, 7.19, 48.43], [-0.9, 6.02, 45.34], [-1.96, 11.72, 45.59], [-2.61, 8.75, 43.93], [-1.72, 2.78, 44.21], [-0.3, 9.08, 42.91], [-4.27, 5.45, 43.03], [-2.81, 11.74, 41.88], [-2.01, 5.8, 41.88], [-3.59, 8.61, 40.42], [-2.79, 2.67, 40.42], [-0.37, 9.04, 38.95], [-4.37, 5.47, 38.95], [-2.87, 11.73, 37.91], [-2.07, 5.79, 37.91], [-3.76, 2.54, 36.86], [-4.56, 8.48, 36.86], [-1.34, 8.91, 35.4], [-5.34, 5.35, 35.4], [-2.92, 11.72, 33.93], [-2.12, 5.78, 33.93], [-4.02, 2.68, 32.58], [-4.64, 8.33, 32.83], [-1.91, 3.08, 31.19], [-2.37, 8.46, 31.73], [0.57, 9.27, 30.65], [-3.52, 5.5, 29.22], [-0.13, 11.1, 27.34], [-4.58, 9.89, 29.49], [-2.44, 10.57, 28.41], [-7.43, 10.57, 47.9], [-5.09, 11.5, 47.09], [-0.04, 4.82, 48.43], [-5.7, 8.39, 45.34], [2.84, 9.35, 45.59], [-7.42, 11.13, 43.93], [-6.53, 5.15, 44.21], [-5.11, 11.46, 42.91], [0.54, 3.08, 43.03], [2.0, 9.37, 41.88], [-6.82, 8.18, 41.88], [1.21, 6.23, 40.42], [-7.6, 5.05, 40.42], [-5.17, 11.41, 38.95], [0.43, 3.1, 38.95], [1.94, 9.36, 37.91], [-6.87, 8.17, 37.91], [-8.57, 4.92, 36.86], [0.24, 6.11, 36.86], [-6.15, 11.29, 35.4], [-0.54, 2.97, 35.4], [1.89, 9.34, 33.93], [-6.93, 8.15, 33.93], [-8.78, 5.04, 32.64], [0.21, 6.04, 32.91], [-6.65, 5.44, 31.25], [-7.14, 11.13, 31.74], [-5.25, 13.05, 29.08], [-7.53, 8.27, 29.29], [-0.03, 1.49, 27.33], [-0.25, 5.79, 29.41], [0.89, 7.19, 27.63]], "relaxed_positions_A": [[-6.41, 6.48, 7.57], [-4.81, 7.07, 8.6], [-6.41, 8.18, 9.46], [-4.81, 5.72, 10.12], [-6.41, 4.76, 11.0], [-4.81, 8.57, 11.91], [-6.41, 6.2, 12.46], [-4.81, 7.13, 13.38], [-6.41, 8.05, 14.3], [-4.81, 5.68, 14.83], [-6.41, 4.75, 15.75], [-4.81, 8.58, 16.67], [-6.41, 6.2, 17.2], [-4.81, 7.13, 18.13], [-6.41, 8.05, 19.05], [-4.81, 5.68, 19.58], [-6.41, 4.75, 20.5], [-4.81, 8.57, 21.39], [-6.43, 6.2, 21.95], [-4.81, 7.11, 22.81], [-6.4, 8.08, 23.73], [-4.79, 5.74, 24.31], [-6.37, 4.69, 25.23], [-4.84, 8.7, 26.25], [-6.41, 11.23, 7.57], [-4.81, 11.83, 8.6], [-6.41, 12.93, 9.46], [-4.81, 10.48, 10.12], [-6.41, 9.51, 11.0], [-4.81, 13.33, 11.91], [-6.41, 10.95, 12.46], [-4.81, 11.88, 13.38], [-6.41, 12.8, 14.3], [-4.81, 10.43, 14.83], [-6.41, 9.5, 15.75], [-4.81, 13.33, 16.67], [-6.41, 10.96, 17.2], [-4.81, 11.88, 18.13], [-6.41, 12.8, 19.05], [-4.81, 10.43, 19.58], [-6.41, 9.5, 20.5], [-4.81, 13.33, 21.42], [-6.41, 10.95, 21.99], [-4.81, 11.9, 22.9], [-6.39, 12.89, 23.79], [-4.81, 10.54, 24.44], [-6.41, 9.42, 25.23], [-7.92, 3.9, 26.21], [-3.21, 6.48, 7.57], [-1.6, 7.07, 8.6], [-3.2, 8.18, 9.46], [-1.6, 5.72, 10.12], [-3.21, 4.76, 11.0], [-1.6, 8.57, 11.91], [-3.2, 6.2, 12.46], [-1.6, 7.13, 13.38], [-3.2, 8.05, 14.3], [-1.6, 5.68, 14.83], [-3.2, 4.75, 15.75], [-1.6, 8.58, 16.67], [-3.2, 6.2, 17.2], [-1.6, 7.13, 18.13], [-3.2, 8.05, 19.05], [-1.6, 5.68, 19.58], [-3.2, 4.75, 20.5], [-1.6, 8.59, 21.41], [-3.19, 6.2, 21.93], [-1.59, 7.13, 22.85], [-3.23, 8.08, 23.7], [-1.58, 5.74, 24.33], [-3.19, 4.75, 25.24], [-1.62, 8.52, 26.05], [-3.21, 11.23, 7.57], [-1.6, 11.83, 8.6], [-6.41, 3.43, 9.46], [-1.6, 10.48, 10.12], [-3.21, 9.51, 11.0], [-4.81, 3.82, 11.91], [-3.2, 10.95, 12.46], [-4.81, 2.38, 13.38], [-6.41, 3.3, 14.3], [-1.6, 10.43, 14.83], [-3.2, 9.5, 15.75], [-4.81, 3.83, 16.67], [-3.2, 10.96, 17.2], [-4.81, 2.38, 18.13], [-6.41, 3.3, 19.05], [-1.6, 10.43, 19.58], [-3.2, 9.5, 20.5], [-4.8, 3.82, 21.43], [-3.22, 10.95, 21.97], [-1.61, 11.86, 22.86], [-6.38, 3.34, 23.76], [-1.67, 10.54, 24.41], [-3.23, 9.37, 25.25], [-4.79, 4.38, 26.44], [-0.0, 1.73, 7.57], [-8.01, 7.07, 8.6], [0.0, 3.43, 9.46], [-8.01, 5.72, 10.12], [-0.0, 0.01, 11.0], [-8.01, 8.57, 11.91], [0.0, 1.45, 12.46], [-8.01, 7.13, 13.38], [0.0, 3.3, 14.3], [-8.01, 5.68, 14.83], [0.0, 0.0, 15.75], [-8.01, 8.58, 16.67], [0.0, 1.45, 17.2], [-8.01, 7.13, 18.13], [0.0, 3.3, 19.05], [-8.01, 5.68, 19.58], [0.0, 0.0, 20.5], [-8.02, 8.58, 21.42], [-0.0, 1.44, 21.99], [-8.02, 7.14, 22.88], [-0.0, 3.31, 23.86], [-7.95, 5.79, 24.42], [-9.55, 4.77, 25.34], [-7.96, 8.81, 26.32], [-0.0, 6.48, 7.57], [1.6, 7.07, 8.6], [0.0, 8.18, 9.46], [1.6, 5.72, 10.12], [-0.0, 4.76, 11.0], [1.6, 8.57, 11.91], [0.0, 6.2, 12.46], [1.6, 7.13, 13.38], [0.0, 8.05, 14.3], [1.6, 5.68, 14.83], [0.0, 4.75, 15.75], [1.6, 8.58, 16.67], [0.0, 6.2, 17.2], [1.6, 7.13, 18.13], [0.0, 8.05, 19.05], [1.6, 5.68, 19.58], [0.0, 4.75, 20.5], [1.61, 8.58, 21.41], [0.02, 6.21, 21.95], [1.61, 7.16, 22.89], [-0.0, 8.13, 23.7], [1.61, 5.77, 24.4], [0.01, 4.73, 25.34], [1.57, 8.53, 26.08], [-3.21, 1.73, 7.57], [-1.6, 2.32, 8.6], [-3.2, 3.43, 9.46], [-1.6, 0.97, 10.12], [-0.0, 9.51, 11.0], [-1.6, 3.82, 11.91], [0.0, 10.95, 12.46], [-1.6, 2.38, 13.38], [-3.2, 3.3, 14.3], [-1.6, 0.92, 14.83], [0.0, 9.5, 15.75], [-1.6, 3.83, 16.67], [0.0, 10.96, 17.2], [-1.6, 2.38, 18.13], [-3.2, 3.3, 19.05], [-1.6, 0.92, 19.58], [0.0, 9.5, 20.5], [-1.6, 3.82, 21.45], [0.01, 10.94, 21.99], [-1.6, 2.37, 22.92], [-3.21, 3.29, 23.85], [-1.6, 0.98, 24.44], [-0.06, 9.49, 25.23], [-1.63, 4.3, 26.42], [-2.68, 8.2, 47.73], [-0.34, 9.13, 46.92], [-4.9, 7.2, 48.26], [-0.95, 6.02, 45.17], [-2.02, 11.73, 45.41], [-2.67, 8.76, 43.76], [-1.77, 2.79, 44.04], [-0.36, 9.09, 42.74], [-4.32, 5.46, 42.85], [-2.86, 11.75, 41.71], [-2.06, 5.81, 41.71], [-3.65, 8.62, 40.24], [-2.85, 2.68, 40.24], [-0.42, 9.05, 38.78], [-4.43, 5.48, 38.78], [-2.92, 11.74, 37.73], [-2.12, 5.8, 37.73], [-3.81, 2.55, 36.69], [-4.62, 8.49, 36.69], [-1.39, 8.92, 35.23], [-5.4, 5.36, 35.23], [-2.97, 11.73, 33.76], [-2.17, 5.79, 33.76], [-4.02, 2.65, 32.5], [-4.68, 8.36, 32.67], [-1.82, 3.01, 31.19], [-2.42, 8.48, 31.56], [0.56, 9.25, 30.55], [-3.57, 5.35, 29.32], [-0.13, 11.13, 27.25], [-4.65, 9.93, 29.32], [-2.52, 10.61, 28.28], [-7.48, 10.58, 47.73], [-5.15, 11.5, 46.92], [-0.09, 4.82, 48.26], [-5.76, 8.4, 45.17], [2.79, 9.35, 45.41], [-7.47, 11.14, 43.76], [-6.58, 5.16, 44.04], [-5.16, 11.46, 42.74], [0.49, 3.09, 42.85], [1.94, 9.37, 41.71], [-6.87, 8.19, 41.71], [1.16, 6.24, 40.24], [-7.65, 5.05, 40.24], [-5.23, 11.42, 38.78], [0.38, 3.11, 38.78], [1.89, 9.37, 37.73], [-6.93, 8.18, 37.73], [-8.62, 4.93, 36.69], [0.19, 6.11, 36.69], [-6.2, 11.3, 35.23], [-0.59, 2.98, 35.23], [1.83, 9.35, 33.76], [-6.98, 8.16, 33.76], [-8.78, 5.02, 32.57], [0.15, 6.06, 32.78], [-6.58, 5.36, 31.26], [-7.18, 11.15, 31.63], [-5.3, 13.09, 29.09], [-7.58, 8.21, 29.5], [-0.02, 1.52, 27.29], [-0.28, 5.73, 29.29], [0.86, 7.13, 27.54]], "largest_force_eV_per_A": 0.065}, "notes_on_the_results": {"warnings": ["CsICl₂'s bare levels, and so the dipole, are those of its partly filled plane, and may be far from a real surface's. So may the line-up, where the crystals hardly bond.", "The joined cell has rearranged, moving an atom of Cs in CsICl₂ by 2.3 Å, and another search could end elsewhere.", "Alone, the slab of CsICl₂ has rearranged, moving an atom of Cl by 2.0 Å. Its bare levels are that slab's, and the work is measured against it."]}, "run_times": ["structure search with the learned potential PET-MAD and D3 (232 atoms): 991 s on 16 vCPUs (Intel Xeon).", "r²SCAN+rVV10 potentials and edges of a bulk crystal in our DFT code, 2 runs (4 to 6 atoms): 6 s each on 16 vCPUs (Intel Xeon).", "HSE06 band edges of a bulk crystal in our DFT code, 2 runs (4 to 6 atoms): 5 to 6 s each on 16 vCPUs (AMD EPYC).", "r²SCAN+rVV10 relaxation of a slab in our DFT code, 5 runs (64 to 232 atoms): 47 to 758 s each on 16 vCPUs (AMD EPYC).", "r²SCAN+rVV10 single point of a slab in our DFT code, 5 runs (64 to 232 atoms): 32 to 249 s each on 16 vCPUs (AMD EPYC, Intel Xeon)."]}